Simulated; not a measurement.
{"guest": "O", "face": "NiSi₂(111)", "about": "O on the face and between the atoms under it. That bears on whether it gathers at the face of a growing film of NiSi2, or is buried in it. The face was cut from the crystal with a = 5.44 Å, with Si outermost.", "coverage": "5 O atoms in the cell, or 9.8 on each nm²", "method": "Plane-wave PAW DFT in VASP 6.6.1, with its usual datasets at 450 eV. rev-vdW-DF2 made the structures, from the proposals of the learned potential PET-MAD. RPBE, BEEF-vdW and r²SCAN+rVV10 are single points on those, with all lengths scaled to each one's own lattice. The face is an ideal one, in a small cell with no other defect, and energies are electronic unless they say otherwise. The slab is Ni16Si32, 10.9 Å thick with its lowest 16 atoms held, in a cell of 0.51 nm² by 24.5 Å. Its k-mesh is 3×3 for structures and 5×5 for energies, which are extrapolated from a Gaussian smearing of 0.2 eV, and have a dipole correction. The slab's runs have no spin, and each state was tested for a magnet from one start in rev-vdW-DF2. Against rev-vdW-DF2's, lengths are +0.8% in RPBE, +0.3% in BEEF-vdW, -1.0% in r²SCAN+rVV10. A depth is measured from the surface that a ball of radius 4 Å traces as it rolls over the film's nuclei. An atom is on the face where that is negative, shallow down to 2.58 Å, and deep from there to 5.16 Å.", "search": "PET-MAD relaxed 64 layers on the lone atom's sites, and DFT 4 of them.", "outcome": "No layer was found that both stays on the face as separate atoms and leaves the film's atoms on their sites, so no guest was taken under. In rev-vdW-DF2 the starts ended 4 with one of the film's atoms moved by over 1.5 Å. In the lowest, the guests' depths are -1.3, -1.2, -1.1, -1.0 and -0.9 Å, and a film atom has moved by 2.3 Å.", "run_times": ["rev-vdW-DF2 single points on a crystal at several volumes in VASP (3 atoms): 471 s on 16 vCPUs (AMD EPYC).", "RPBE single points on a crystal at several volumes in VASP (3 atoms): 51 s on 16 vCPUs (AMD EPYC).", "BEEF-vdW single points on a crystal at several volumes in VASP (3 atoms): 430 s on 16 vCPUs (AMD EPYC).", "r²SCAN+rVV10 single points on a crystal at several volumes in VASP (3 atoms): 172 s on 16 vCPUs (AMD EPYC).", "a search with the learned potential PET-MAD, 2 runs (48 to 53 atoms): 31 to 315 s each on 16 vCPUs (AMD EPYC).", "rev-vdW-DF2 relaxation of a slab in VASP, with the learned potential PET-MAD choosing the steps, 6 runs (48 to 53 atoms): 324 to 3,569 s each on 16 vCPUs (AMD EPYC).", "rev-vdW-DF2 single point on a slab in VASP, with Bader's charges by critic2 (48 atoms): 316 s on 16 vCPUs (AMD EPYC).", "RPBE, BEEF-vdW and r²SCAN+rVV10 single points on a slab in VASP (48 atoms): 1,618 s on 16 vCPUs (AMD EPYC).", "rev-vdW-DF2 test for spin in VASP (48 atoms): 600 s on 16 vCPUs (AMD EPYC).", "rev-vdW-DF2 relaxation of a molecule, and its single points in four functionals, in VASP, 2 runs (2 to 3 atoms): 132 to 209 s each on 16 vCPUs (AMD EPYC)."]}